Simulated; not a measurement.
{"property": "segregation of a dopant, solute or vacancy to a planar fault", "host": "Ge", "host_structure": "diamond-cubic", "fault": "intrinsic stacking fault on (1 1 1)", "guest": "Bi on a site of Ge, at a charge of +1", "series": ["Guests on sites of Ge at the intrinsic stacking fault on (1 1 1) in diamond-cubic Ge"], "definition": "A segregation energy is that of the cell with the guest at a site, less that with it at the reference, 12.7 Å from the fault's middle. A negative one means that the fault binds the guest. The cell has a uniform background of opposite charge, and no free carriers. The record is for this charge alone, which needn't be the stable one.", "method": "r²SCAN in VASP 6.6.1, with plane waves and PAW, in a fixed periodic cell of 192 sites, in which the faults lie 26 Å apart and the guest 13.9 Å from its images. The learned potential PET-MAD, which knows no charge, relaxed 20 starts, with the guest or its neighbours pushed off each site. r²SCAN relaxed every atom, from each ideal site, shaken and without symmetry. It took the PAW files Ge and Bi_d, and our own optimiser moved the atoms. Any Bader charges are critic2's, on VASP's grid, and any moments are within the PAW spheres. The plane waves had a cutoff of 350 eV, with Gaussian smearing of 0.01 eV, and energies are taken to zero width. The k-mesh was 2×2×1, shifted off Γ. Each final structure was run with and without spin, unless it had closed shells and a gap of over 0.4 eV, and the lower state kept. HSE06 and PBEsol repeated the main sites as single points on r²SCAN's structures, at 350 and 350 eV. The structures were scaled by 1.004 for PBEsol, which brings the pure host to that functional's own volume. HSE06 began from r²SCAN's spin, at the one k-point (¼, ¼, ¼) and with a coarser grid for the orbitals, and its energies add r²SCAN's change from those to its own mesh and grid. There is no spin–orbit coupling, and no vibration or temperature. Neighbours are listed out to 3.00 Å, or to 1.22 times the nearest one's distance if that is more. The clean fault's and the perfect crystal's values are from smaller cells, with their own meshes and cutoffs. VASP's warning BRMIX is harmless where it comes from starting a charged cell with neutral atoms' densities.", "known_errors": "No segregation energy has been checked against a measurement. Wider or longer cells moved ten guests' energies by 0.003 eV (3%) on average, and at most by 0.019. A search with about three times the starts, and harder shakes, changed one of 32 cases drawn at random by over 0.01 eV: an interstitial H, by 0.08. None of those guests had a lone pair. Any checks and tests that are quoted were made in another program, our DFT code, on like cells. On 33 cases in semiconductors, the two programs' segregation energies differed on average by 0.005 eV (2%) in r²SCAN and 0.004 (2%) in HSE06, and at most by 0.04 of 1.5 eV.", "segregation_energy_on_the_site_nearest_the_fault's_middle_eV": {"r2SCAN": -0.078, "HSE06": -0.067, "PBEsol": -0.072}, "agreement": "The methods agree on the sign. They span 0.011, or 15% of their mean size.", "sites": [{"height_ang": -0.41, "segregation_energy_eV": {"r2SCAN": -0.078, "HSE06": -0.067, "PBEsol": -0.072}, "r2SCAN": {"without_the_guest": {"stacking": "hexagonal", "neighbours_ang": "3 Ge at 2.462, 1 Ge at 2.476"}, "neighbours_ang": "3 Ge at 2.701, 1 Ge at 2.713", "move_off_the_site_ang": 0.01, "bader_charge_e": 0.0, "gap_on_a_mesh_that_misses_the_band_edges_eV": 0.76}}, {"height_ang": -2.89, "segregation_energy_eV": {"r2SCAN": -0.058, "HSE06": -0.049, "PBEsol": -0.053}, "r2SCAN": {"without_the_guest": {"stacking": "hexagonal", "neighbours_ang": "3 Ge at 2.460, 1 Ge at 2.476"}, "neighbours_ang": "3 Ge at 2.698, 1 Ge at 2.708", "move_off_the_site_ang": 0.0, "bader_charge_e": 0.0, "gap_on_a_mesh_that_misses_the_band_edges_eV": 0.83}}, {"height_ang": -3.71, "segregation_energy_eV": {"r2SCAN": -0.018}, "r2SCAN": {"without_the_guest": {"stacking": "cubic", "neighbours_ang": "4 Ge at 2.460"}, "neighbours_ang": "4 Ge at 2.696", "move_off_the_site_ang": 0.01, "bader_charge_e": 0.0, "gap_on_a_mesh_that_misses_the_band_edges_eV": 0.74}}, {"height_ang": -10.27, "segregation_energy_eV": {"r2SCAN": 0.0}, "r2SCAN": {"without_the_guest": {"stacking": "cubic", "neighbours_ang": "4 Ge at 2.459"}, "neighbours_ang": "4 Ge at 2.696", "move_off_the_site_ang": 0.0, "bader_charge_e": 0.0, "gap_on_a_mesh_that_misses_the_band_edges_eV": 0.75}}, {"height_ang": -12.73, "role": "the reference", "stands_at_eV": 0.0, "r2SCAN": {"without_the_guest": {"stacking": "cubic", "neighbours_ang": "4 Ge at 2.459"}, "neighbours_ang": "4 Ge at 2.695", "move_off_the_site_ang": 0.0, "bader_charge_e": 0.0, "gap_on_a_mesh_that_misses_the_band_edges_eV": 0.76}}], "clean_fault_r2SCAN": {"energy_mJ_per_m2": 77.3, "expansion_along_the_normal_ang": 0.038, "volume_for_each_site_ang3": 22.94}, "perfect_crystal_r2SCAN": {"space_group": "Fd-3m (227)", "unstrained_cell_to_which_the_indices_refer": {"a_ang": 5.68, "b_ang": 5.68, "c_ang": 5.68, "alpha": 90.0, "beta": 90.0, "gamma": 90.0}, "bulk_modulus_at_fixed_shape_and_sites_GPa": 73, "unstrained_gap_on_its_own_denser_mesh_eV": 0.37}, "structures_r2SCAN": {"about": "The atoms are those nearest the guest, in Å from it, with z along the fault's normal.", "cell_ang": [[12.049, -6.957, 0.0], [0.0, 13.913, 0.0], [0.0, 0.0, 26.272]], "at_a_height_of_-0.41_ang": ["Bi 0.000 0.000 0.000", "Ge 2.199 1.269 0.918", "Ge 0.000 -2.540 0.918", "Ge -2.200 1.271 0.918", "Ge 0.000 0.000 -2.713", "Ge -4.072 -0.010 0.003", "Ge -2.044 -3.524 0.002", "Ge 2.047 -3.523 0.002", "Ge -2.026 3.534 0.003", "Ge 2.030 3.534 0.004", "Ge 4.075 -0.010 0.004", "Ge 2.049 1.184 -3.332", "Ge -2.051 1.184 -3.331", "Ge -0.001 -2.368 -3.332", "Ge -2.030 1.173 3.376", "Ge 0.002 -2.346 3.376", "Ge 2.033 1.174 3.376", "Ge 0.002 0.000 4.130"], "at_the_reference": ["Bi 0.000 0.000 0.000", "Ge 2.197 1.268 -0.905", "Ge 0.000 -2.538 -0.905", "Ge -2.199 1.269 -0.905", "Ge -0.001 -0.002 2.697", "Ge -2.046 -3.521 0.008", "Ge 2.027 3.533 0.007", "Ge 4.073 -0.011 0.007", "Ge 2.047 -3.521 0.007", "Ge -4.073 -0.011 0.008", "Ge -2.025 3.533 0.007", "Ge 0.000 2.365 3.323", "Ge -2.050 -1.185 3.323", "Ge 2.050 -1.185 3.323", "Ge 0.002 -2.339 -3.345", "Ge -2.025 1.172 -3.345", "Ge 2.029 1.172 -3.345"]}, "run_times": ["r²SCAN relaxation of the perfect crystal, in VASP (2 atoms): 169 s on 16 vCPUs (AMD EPYC).", "r²SCAN relaxation of a fault, with single points of it and of the perfect crystal, in VASP (16 atoms): 243 s on 32 vCPUs (AMD EPYC).", "a search of a guest's sites and forms on the learned potential PET-MAD (192 atoms): 133 s on 16 vCPUs (AMD EPYC).", "r²SCAN runs of the wide cell without a guest, in VASP, 2 runs (192 atoms): 670 to 1,916 s each on 32 vCPUs (AMD EPYC, Intel Xeon).", "r²SCAN relaxation and single point of a guest at one site, in VASP, 5 runs (192 atoms): 1,209 to 1,906 s each on 32 vCPUs (AMD EPYC, Intel Xeon).", "HSE06 single points on r²SCAN's structures, in VASP, 3 runs (192 atoms): 2,499 to 2,808 s each on 32 vCPUs (AMD EPYC).", "PBEsol search for the perfect crystal's volume, in VASP (2 atoms): 15 s on 16 vCPUs (AMD EPYC).", "PBEsol single points on r²SCAN's structures, in VASP, 3 runs (192 atoms): 238 to 302 s each on 32 vCPUs (AMD EPYC)."]}